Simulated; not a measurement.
{"formula": "Cm2WN4", "space_group": "Fddd", "property": "effective masses", "method": {"name": "r²SCAN without spin–orbit coupling or phonons, as the bare bands' conductivity masses, averaged over each edge's carriers at 300 K", "program": "The DFT code and BoltzTraP2 26.3.1", "known_error": "We have no test on magnets or on f bands, whose masses depend strongly on the functional."}, "notes": ["A carrier's mass is the harmonic mean over directions.", "The distance to the next band is the least at one k-point, among the states within 0.1 eV of the edge.", "The moments are held in their order, which a real crystal may have lost at 300 K. Another order, even of nearly the same energy, can halve or double a heavy mass.", "In reality an actinide's 5f bands are much changed by spin–orbit coupling and by correlation, which are left out, so the figures for any edge that is made of them are only a rough guide.", "Coordinates of k are in the reciprocal axes of the conventional cell.", "The remaining notes are on the crystal's structure and ground state.", "Nearly all the compounds of Cm from which the hull is built are copies of like elements' compounds, so a missing competing phase is likelier than usual.", "The gap in r²SCAN is typically 20 to 30% too narrow, by our tests.", "With spin–orbit coupling a gap in r²SCAN is usually too narrow, so it needn't be nearer the real one than the gap without.", "r²SCAN can choose the wrong magnetic order, or give one to a crystal that really has none."], "values": {"electron_mass_mₑ": 0.4, "electron_masses_by_direction_mₑ": {"along a": 0.28, "along b": 0.47, "along c": 0.56}, "electron_density_of_states_mass_mₑ": 0.41, "effective_density_of_conduction_states_at_300_K_per_cm3": 6.5e+18, "conduction_bottom_at": "Γ", "distance_to_the_next_conduction_band_of_its_spin_eV": 1.21, "hole_mass_mₑ": 1.8, "hole_masses_by_direction_mₑ": {"along c": 1.0, "along a": 1.9, "along b": 6.0}, "hole_density_of_states_mass_mₑ": 3.1, "effective_density_of_valence_states_at_300_K_per_cm3": 1.4e+20, "valence_top_at": "near k = (0, 0.67, 0)", "distance_to_the_next_valence_band_of_its_spin_eV": 0.0}, "structure": {"origin_choice": 2, "cell": {"a": 6.597, "b": 10.468, "c": 12.743}, "sites": [["Cm", "16f", 0.125, 0.435, 0.125], ["W", "8a", 0.125, 0.125, 0.125], ["N", "32h", 0.0357, 0.2594, 0.4492]], "relaxed_in": "r²SCAN", "starting_structure": "a guess, made by putting other elements into another crystal's structure, with its cell estimated from like compounds, by learned potentials and a fit to DFT's volumes"}, "ground_state": {"method": "r²SCAN", "program": "dft", "energy_above_hull_meV_per_atom": 0, "magnetic_order": "antiferromagnetic"}, "run_times": {"this_property": ["r²SCAN single point with band energies, 7 runs (14 atoms, 192 k-points, spin-polarised): from 62 s (bands at 1 k-point) to 3.4 min (bands at 320 k-points) on 16 vCPUs, summing to 12 min.", "BoltzTraP2, band interpolation and Boltzmann transport (14 atoms, 10 bands, 685 irreducible k-points): 23 s on 4 vCPUs (Intel Xeon).", "Together these used 3.3 vCPU-hours."]}}